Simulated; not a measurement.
{"formula": "Cs4PaO2(CO3)3", "space_group": "C2/c", "property": "magnetic ground state among collinear orders", "method": {"name": "r²SCAN", "program": "dft", "known_error": "On insulators without a U in our tests, it told rightly whether a magnet has a net moment or is an antiferromagnet in 124 of 135, missed measured ordered moments by 0.4 μB on average, and gave an order to 9 of 22 that really have none. Its competing phases and elements may have used any of our builds. Put on one zero, their energies agreed within 0.13 meV per atom in nine of ten, but about one magnetic run in fifty ended in another state."}, "notes": ["The moments are spins alone, and a site's is that within a sphere whose radius is about 0.4 of its atom's shortest bond.", "A label such as O5 counts that element's sites, in the structure's order.", "The values with spin–orbit coupling rest on a further run, with no atom moved and the spins started along c. All the others leave it out.", "Few compounds of Pa have been made, so a missing competing phase is likelier than usual.", "The ground state's two gaps alone don't show whether spin–orbit coupling has inverted the bands.", "By the formula's charges, its anions' p bands have holes, which r²SCAN tends to spread too far. A real crystal would probably trap those, on single anions or between two, and so have a wider gap."], "caution": "Some of these results are doubtful; see the notes after them.", "structure": {"cell": {"a": 11.601, "b": 9.648, "c": 13.065, "beta": 93.9}, "sites": [["Cs", "8f", 0.1084, 0.1732, 0.041], ["Cs", "8f", 0.1857, 0.3319, 0.3469], ["Pa", "4e", 0, 0.6866, 0.25], ["C", "4e", 0, 0.9871, 0.25], ["C", "8f", 0.1161, 0.4614, 0.5938], ["O", "4e", 0, 0.1173, 0.25], ["O", "8f", 0.0375, 0.086, 0.6749], ["O", "8f", 0.0627, 0.4719, 0.1631], ["O", "8f", 0.0885, 0.3301, 0.5844], ["O", "8f", 0.1498, 0.315, 0.8198], ["O", "8f", 0.1908, 0.484, 0.0418]], "relaxed_in": "r²SCAN", "starting_structure": "a guess, made by putting other elements into another crystal's structure, and relaxing or resizing it with learned potentials"}, "values": {"magnetic_order": "ferromagnetic", "kind_of_order_is_decided_in_this_method": false, "net_moment_μB_per_formula_unit": 1.0, "magnetisation_T": 0.032, "site_moments_μB": {"Pa": 0.17, "O5": 0.23}, "with_spin_orbit": {"sizes_of_spin_moments_μB": {"Pa": 0.17, "O": {"from": 0.01, "to": 0.21}}, "net_spin_moment_μB_per_formula_unit": 0.86}, "without_it_on_the_same_k_points": {"sizes_of_spin_moments_μB": {"Pa": 0.17, "O": {"from": 0.01, "to": 0.23}}, "net_spin_moment_μB_per_formula_unit": 1.0}, "list_of_orders": [{"order": "parallel spins", "energy_meV_per_magnetic_atom": 0}, {"order": "spins opposed in half of the Pa–Pa pairs at 7.46 Å and none at 7.54 Å", "energy_meV_per_magnetic_atom": 0.1}, {"order": "spins opposed in all of the Pa–Pa pairs at 7.46 Å and none at 7.54 Å", "energy_meV_per_magnetic_atom": 0.1}, {"order": "spins opposed in half of the Pa–Pa pairs at 7.46 Å and half at 7.54 Å", "energy_meV_per_magnetic_atom": 0.3}]}, "ground_state": {"method": "r²SCAN", "program": "dft", "energy_above_hull_meV_per_atom": 0}, "notes_on_the_results": {"notes": ["By their coarse meshes of k-points, the list's energies can be several meV off.", "The magnetic order is undecided, since the lowest states are too close to rank with confidence. One of them has opposed spins and no net moment, and the values are for another. The spins lie 7.5 Å or more apart and hardly couple, so they would be paramagnetic at all but the lowest temperatures.", "This is the lowest state found from ten collinear starts. The list's distances and energies, per Pa, are from rougher runs with fewer k-points, on the structure relaxed from parallel spins. The list leaves out further states, from +0.4 up."]}}